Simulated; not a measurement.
{"series": "Wet etching of Ga(OH)₂(H₂O)–PH₂ by H₂O₂, as an oxidant", "what_changes": "the number of explicit waters", "about": "These values are gathered from the members' own records, and the series may have further members that aren't given here. A pair of members is compared in the methods that have both. The methods disagree on it if two put it in opposite orders, each by more than any stated margin, and it's otherwise too close to tell if one is within that margin. Signs are counted likewise. A percentage is null where the mean size is within the margin. Agreement between methods doesn't show that they're right.", "quantities": [{"quantity": "the free-energy barrier at 25 °C, in kJ/mol, as the largest rise from the separate reactants, their complex or an intermediate", "methods_and_checks": ["Each cluster is a free molecule, whose name gives the bond that breaks after a dash, or as atoms 1 and 2 of its SMILES, and one step's rate isn't a film's etch rate. The functionals' values are def2-TZVPD single points by PySCF 2.15.1, in SMD water unless another continuum is named, on B3LYP-D4's structures, which a learned potential proposed, and with B3LYP-D4's vibrations. Any CCSD(T) is Psi4 1.11's DLPNO, with MP2's correction to the basis limit and ωB97M-V's solvation. The separate reactants are the cluster alone, and the etchant with its waters, each at 1 mol/L but for water, which is pure. Every method's barrier is along the path whose top is the lowest found by ωB97M-V, though it may start from a minimum beside that path, and every method's highest free energy is on that same path, which needn't be the lowest by the other methods. These calculations missed their check against measurements. ωB97M-V's barriers are 13 kJ/mol (17%) off on average for molecules in water, and order 49 of 53 clearly different pairs rightly, but its differences are about as far off as the measured ones are large. Against films' etch rates it's 27 kJ/mol (30%) off for Si, Ge and their compounds, and 44 (54%) too low for metals' oxides. It orders only 24 of 35 clear pairs of films rightly, and wrongly makes nitride faster than silica in dilute HF, and Ge slower than Si in H₂O₂.", "A metal starts with at most four neighbours here, fewer than it has in many solids, and so may react far more easily than its film. Its levels include its uptake of water, which is taken to be fast, so they aren't like for like with a nonmetal's. It can take up only the case's own few waters, which it shares with any second metal, so it may still have too few.", "In our oxidations by peroxides, ωB97M-V is on average 14 kJ/mol (about 12% of the barrier) above CCSD(T) at 100 highest saddles whose O–O is over 1.7 Å, by up to 49, but on average level with it at 292 shorter ones. So a barrier with a long O–O is probably too high, and its choice between two mechanisms with unlike O–O lengths is unreliable.", "The products' complex is the lowest oxidised form that was found, which may lie further steps beyond the last saddle."], "members": [{"member": "no further water molecules", "note": "Oxidation in several steps. Its record lists a doubt.", "ωB97M-V": 99.0, "PBE0-D3(BJ)": 82.6, "r²SCAN-D4": 66.6, "LC-ωPBE-D3(BJ)": 117.0, "CCSD(T)": 95.1, "ωB97M-V in C-PCM": 93.2}, {"member": "1 further water molecule", "note": "Oxidation in several steps. Its record lists a doubt.", "ωB97M-V": 101.3, "PBE0-D3(BJ)": 86.8, "r²SCAN-D4": 59.1, "LC-ωPBE-D3(BJ)": 120.5, "CCSD(T)": 85.3, "ωB97M-V in C-PCM": 90.8}, {"member": "2 further water molecules", "note": "Oxidation in several steps. Its record lists a doubt.", "ωB97M-V": 98.8, "PBE0-D3(BJ)": 82.0, "r²SCAN-D4": 57.1, "LC-ωPBE-D3(BJ)": 116.4, "ωB97M-V in C-PCM": 88.0}, {"member": "3 further water molecules", "note": "Oxidation in several steps.", "ωB97M-V": 101.6, "PBE0-D3(BJ)": 97.0, "r²SCAN-D4": 63.4, "LC-ωPBE-D3(BJ)": 120.8, "CCSD(T)": 83.9, "ωB97M-V in C-PCM": 99.0}, {"member": "4 further water molecules", "note": "Oxidation in several steps.", "ωB97M-V": 101.2, "PBE0-D3(BJ)": 96.4, "r²SCAN-D4": 59.3, "LC-ωPBE-D3(BJ)": 119.5, "ωB97M-V in C-PCM": 109.7}, {"member": "6 further water molecules", "note": "Oxidation in several steps.", "ωB97M-V": 99.3, "PBE0-D3(BJ)": 84.0, "r²SCAN-D4": 58.0, "LC-ωPBE-D3(BJ)": 116.0, "ωB97M-V in C-PCM": 94.9}], "agreement": {"margin": 4.0, "all methods": {"on_each_member's_sign": {"agree": 6, "disagree": 0}, "on_each_pair's_order": {"agree": 0, "disagree": 5, "too_close_to_tell": 10}}, "PBE0-D3(BJ) against ωB97M-V": {"on_each_member's_sign": {"agree": 6, "disagree": 0}, "on_each_pair's_order": {"agree": 0, "disagree": 0, "too_close_to_tell": 15}, "mean_difference": -12.1, "mean_absolute_difference_as_percent_of_the_mean_size": 12.0, "mean_absolute_difference_in_changes_between_members_as_percent_of_their_mean_size": null}, "r²SCAN-D4 against ωB97M-V": {"on_each_member's_sign": {"agree": 6, "disagree": 0}, "on_each_pair's_order": {"agree": 0, "disagree": 0, "too_close_to_tell": 15}, "mean_difference": -39.6, "mean_absolute_difference_as_percent_of_the_mean_size": 39.5, "mean_absolute_difference_in_changes_between_members_as_percent_of_their_mean_size": null}, "LC-ωPBE-D3(BJ) against ωB97M-V": {"on_each_member's_sign": {"agree": 6, "disagree": 0}, "on_each_pair's_order": {"agree": 0, "disagree": 0, "too_close_to_tell": 15}, "mean_difference": 18.2, "mean_absolute_difference_as_percent_of_the_mean_size": 18.1, "mean_absolute_difference_in_changes_between_members_as_percent_of_their_mean_size": null}, "ωB97M-V in C-PCM against ωB97M-V": {"on_each_member's_sign": {"agree": 6, "disagree": 0}, "on_each_pair's_order": {"agree": 0, "disagree": 0, "too_close_to_tell": 15}, "mean_difference": -4.27, "mean_absolute_difference_as_percent_of_the_mean_size": 7.1, "mean_absolute_difference_in_changes_between_members_as_percent_of_their_mean_size": null}, "CCSD(T) against ωB97M-V": {"on_each_member's_sign": {"agree": 3, "disagree": 0}, "on_each_pair's_order": {"agree": 0, "disagree": 0, "too_close_to_tell": 3}, "mean_difference": -12.5, "mean_absolute_difference_as_percent_of_the_mean_size": 12.5, "mean_absolute_difference_in_changes_between_members_as_percent_of_their_mean_size": null}}}, {"quantity": "the path's highest free energy above the separate reactants at 25 °C, in kJ/mol", "methods_and_checks": ["Each cluster is a free molecule, whose name gives the bond that breaks after a dash, or as atoms 1 and 2 of its SMILES, and one step's rate isn't a film's etch rate. The functionals' values are def2-TZVPD single points by PySCF 2.15.1, in SMD water unless another continuum is named, on B3LYP-D4's structures, which a learned potential proposed, and with B3LYP-D4's vibrations. Any CCSD(T) is Psi4 1.11's DLPNO, with MP2's correction to the basis limit and ωB97M-V's solvation. The separate reactants are the cluster alone, and the etchant with its waters, each at 1 mol/L but for water, which is pure. Every method's barrier is along the path whose top is the lowest found by ωB97M-V, though it may start from a minimum beside that path, and every method's highest free energy is on that same path, which needn't be the lowest by the other methods. These calculations missed their check against measurements. ωB97M-V's barriers are 13 kJ/mol (17%) off on average for molecules in water, and order 49 of 53 clearly different pairs rightly, but its differences are about as far off as the measured ones are large. Against films' etch rates it's 27 kJ/mol (30%) off for Si, Ge and their compounds, and 44 (54%) too low for metals' oxides. It orders only 24 of 35 clear pairs of films rightly, and wrongly makes nitride faster than silica in dilute HF, and Ge slower than Si in H₂O₂.", "A metal starts with at most four neighbours here, fewer than it has in many solids, and so may react far more easily than its film. Its levels include its uptake of water, which is taken to be fast, so they aren't like for like with a nonmetal's. It can take up only the case's own few waters, which it shares with any second metal, so it may still have too few.", "In our oxidations by peroxides, ωB97M-V is on average 14 kJ/mol (about 12% of the barrier) above CCSD(T) at 100 highest saddles whose O–O is over 1.7 Å, by up to 49, but on average level with it at 292 shorter ones. So a barrier with a long O–O is probably too high, and its choice between two mechanisms with unlike O–O lengths is unreliable.", "The products' complex is the lowest oxidised form that was found, which may lie further steps beyond the last saddle."], "members": [{"member": "no further water molecules", "ωB97M-V": 99.0, "PBE0-D3(BJ)": 82.6, "r²SCAN-D4": 66.6, "LC-ωPBE-D3(BJ)": 117.0, "CCSD(T)": 95.1, "ωB97M-V in C-PCM": 93.2}, {"member": "1 further water molecule", "ωB97M-V": 101.3, "PBE0-D3(BJ)": 82.9, "r²SCAN-D4": 51.4, "LC-ωPBE-D3(BJ)": 120.5, "CCSD(T)": 85.3, "ωB97M-V in C-PCM": 87.8}, {"member": "2 further water molecules", "ωB97M-V": 98.8, "PBE0-D3(BJ)": 77.7, "r²SCAN-D4": 47.9, "LC-ωPBE-D3(BJ)": 116.4, "ωB97M-V in C-PCM": 83.7}, {"member": "3 further water molecules", "ωB97M-V": 96.0, "PBE0-D3(BJ)": 80.3, "r²SCAN-D4": 43.5, "LC-ωPBE-D3(BJ)": 114.1, "CCSD(T)": 83.9, "ωB97M-V in C-PCM": 83.0}, {"member": "4 further water molecules", "ωB97M-V": 95.1, "PBE0-D3(BJ)": 79.0, "r²SCAN-D4": 39.4, "LC-ωPBE-D3(BJ)": 111.4, "ωB97M-V in C-PCM": 92.9}, {"member": "6 further water molecules", "ωB97M-V": 93.0, "PBE0-D3(BJ)": 69.5, "r²SCAN-D4": 37.9, "LC-ωPBE-D3(BJ)": 109.2, "ωB97M-V in C-PCM": 79.2}], "agreement": {"margin": 4.0, "all methods": {"on_each_member's_sign": {"agree": 6, "disagree": 0}, "on_each_pair's_order": {"agree": 3, "disagree": 3, "too_close_to_tell": 9}}, "PBE0-D3(BJ) against ωB97M-V": {"on_each_member's_sign": {"agree": 6, "disagree": 0}, "on_each_pair's_order": {"agree": 3, "disagree": 0, "too_close_to_tell": 12}, "mean_difference": -18.5, "mean_absolute_difference_as_percent_of_the_mean_size": 19.1, "mean_absolute_difference_in_changes_between_members_as_percent_of_their_mean_size": null}, "r²SCAN-D4 against ωB97M-V": {"on_each_member's_sign": {"agree": 6, "disagree": 0}, "on_each_pair's_order": {"agree": 5, "disagree": 0, "too_close_to_tell": 10}, "mean_difference": -49.4, "mean_absolute_difference_as_percent_of_the_mean_size": 50.8, "mean_absolute_difference_in_changes_between_members_as_percent_of_their_mean_size": null}, "LC-ωPBE-D3(BJ) against ωB97M-V": {"on_each_member's_sign": {"agree": 6, "disagree": 0}, "on_each_pair's_order": {"agree": 5, "disagree": 0, "too_close_to_tell": 10}, "mean_difference": 17.6, "mean_absolute_difference_as_percent_of_the_mean_size": 18.1, "mean_absolute_difference_in_changes_between_members_as_percent_of_their_mean_size": null}, "ωB97M-V in C-PCM against ωB97M-V": {"on_each_member's_sign": {"agree": 6, "disagree": 0}, "on_each_pair's_order": {"agree": 4, "disagree": 1, "too_close_to_tell": 10}, "mean_difference": -10.6, "mean_absolute_difference_as_percent_of_the_mean_size": 10.9, "mean_absolute_difference_in_changes_between_members_as_percent_of_their_mean_size": null}, "CCSD(T) against ωB97M-V": {"on_each_member's_sign": {"agree": 3, "disagree": 0}, "on_each_pair's_order": {"agree": 0, "disagree": 0, "too_close_to_tell": 3}, "mean_difference": -10.7, "mean_absolute_difference_as_percent_of_the_mean_size": 10.8, "mean_absolute_difference_in_changes_between_members_as_percent_of_their_mean_size": null}}}]}